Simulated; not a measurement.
{"formula": "Y2Ti2SiO9", "space_group": "C2/m", "property": "elastic stiffness", "method": {"name": "r²SCAN, from the stresses under small strains with the atoms relaxed, at 0 K", "program": "dft", "known_error": "In our tests of r²SCAN on semiconductors and insulators without moments, the bulk modulus was typically 6% from the measured one (167 crystals), and the shear modulus 4%, mostly too high (57)."}, "notes": ["The remaining notes are on the crystal's structure and ground state.", "In a wide-gap oxide of Ti, V, Nb, Ta, Mo or W, the gap in r²SCAN is typically 0 to 15% below the measured edge of absorption, by our tests."], "caution": "Some of these results are doubtful; see the notes after them.", "structure": {"cell": {"a": 16.474, "b": 5.674, "c": 7.399, "beta": 111.08}, "sites": [["Y", "4i", 0.1045, 0, 0.6714], ["Y", "4i", 0.2139, 0, 0.3085], ["Ti", "4g", 0, 0.2412, 0], ["Ti", "4i", 0.4165, 0, 0.5454], ["Si", "4i", 0.3313, 0, 0.0046], ["O", "4h", 0, 0.2698, 0.5], ["O", "4i", 0.0112, 0, 0.1815], ["O", "4i", 0.2316, 0, 0.8721], ["O", "4i", 0.3454, 0, 0.2329], ["O", "4i", 0.4794, 0, 0.8119], ["O", "8j", 0.1256, 0.2591, 0.0485], ["O", "8j", 0.1636, 0.2525, 0.4842]], "relaxed_in": "r²SCAN", "starting_structure": "a guess, made by putting other elements into another crystal's structure, and relaxing or resizing it with learned potentials"}, "values": {"bulk_modulus_GPa": null, "shear_modulus_GPa": null, "young_modulus_GPa": null, "poisson_ratio": null, "elastically_stable": null, "elastic_constants_GPa": null, "density_g_per_cm3": 4.59}, "ground_state": {"method": "r²SCAN", "program": "dft", "energy_above_hull_meV_per_atom": 45, "magnetic_order": "none"}, "notes_on_the_results": {"notes": ["A strain of about 1% moves atoms by up to 0.17 Å, too far for the stresses to be taken as linear in it, so there are no reliable elastic constants. The crystal is very soft along that motion, or unstable. Atoms of the site O4, counting that element's sites in the structure's order, move furthest, one of them roughly along b, under the strain ε₂ = −1%, ε₄ = +1.5% (x along a and y in the plane of a and b).", "A linear fit to the stresses all the same gives, in GPa, C₁₁ = 314, C₁₂ = 112, C₁₃ = 130, C₂₂ = 290, C₂₃ = 101, C₃₃ = 215, C₄₄ = −16.1, C₅₅ = 67.4, C₆₆ = 28.1, C₁₅ = 17.7, C₂₅ = 9.2, C₃₅ = 9.9, C₄₆ = −42.8 (atoms relaxed under strains of about 1%, x along a and y in the plane of a and b). By those the crystal would be mechanically unstable, but such a fit can't show that it is. These numbers may be far off, and don't count as results."]}, "run_times": {"this_property": ["r²SCAN relaxation in a fixed cell for the elastic constants, 8 runs (28 atoms, 60 k-points): from 23 s (7 steps) to 48 s (9 steps) on 16 vCPUs, summing to 4.3 min."]}}